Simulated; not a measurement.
{"material": "P-4m2 CdZnTe₂(100) [zincblende (110)] on F-43m ScPdSb(110)", "family": "junctions of semiconductors and insulators", "design": {"substrate": "ScPdSb", "film": "CdZnTe2", "fit": 1}, "method": "One abrupt interface between two stoichiometric slabs in vacuum, at 0 K, with the film strained to the substrate. Indices are on the axes of each space group's standard setting. Each crystal was relaxed beforehand in r²SCAN+rVV10 in VASP. The learned potential PET-MAD ranked its faces and endings, and with D3 chose the arrangement, and but for magnetic metals and some other magnets set the film's thinning and inner displacements and each slab's far face, which DFT holds as they are. r²SCAN+rVV10 in our DFT code (PAW, 480 eV, dipole correction) relaxed up to 6 Å on each side of the interface, and the same atoms of each slab alone, for up to three pairs of endings. The values are those of the pair with the highest work of separation less the cost of its two cuts, which is the potential's less what the bare slabs gain in DFT. Band edges are those of the unstrained bulk crystals in HSE06, plus any spin–orbit shift from r²SCAN in VASP, lined up by the atoms' potentials in each slab's middle, and followed to the interface along any field there.", "check_against_measurements": {"summary": "The valence offsets were compared with published measurements on 103 pairs, whatever face was measured, and the conduction offsets on 40, many of them derived from measured gaps. They were 0.91 and 0.93 eV off (root mean square). Half of the valence offsets were within 0.38 eV, but 19 missed by over 1 eV, and the worst by 3.9 eV. Sorted afterwards, those with a face that is said to be made neutral by a partly filled plane, or with a warning of a field, did no better than predicting no change, and those with a gap of over 6 eV were about 1.2 eV off. The work and the dipole are unchecked. About a fifth of the library was added after this comparison: most of its magnets, ordered alloys and semimetals, every crystal of over 24 atoms, and those with Pr, Nd or a noble gas.", "properties": {"valence offset": {"bar": "missed, with a mean error in a change of 0.92 eV, against a bar of 0.35 and 1.76 for predicting no change", "least_change_taken_as_resolved": "0.95 eV"}, "conduction offset": {"bar": "missed, with a mean error in a change of 0.70 eV, against a bar of 0.35 and 1.42 for predicting no change", "least_change_taken_as_resolved": "0.95 eV"}}}, "known_limit": "Our DFT code often warns that a k-mesh, which is shifted off Γ, lacks the crystal's symmetry. For 107 bulk crystals with that warning, the HSE06 gaps were within 0.1 eV of VASP's. Its effect on the slabs is untested.", "warnings": ["Under this face, CdZnTe₂'s ordered cell has planes with unlike shares of Cd and Zn, where a random alloy's are alike. So its bare levels and the values belong to this ordering and ending, and needn't be the alloy's.", "CdZnTe₂ is a small ordered cell, which stands for a crystal whose mixed atoms are usually disordered. Its gap and band edges may differ from a random one's by a few tenths of an eV.", "Nothing tests how far the two crystals would react in time, or whether this interface could be grown. Other faces, endings or oxygen contents can give very different values."], "caution": "Some of these results are doubtful; see the notes after them.", "substrate": {"formula": "ScPdSb", "space_group": "F-43m", "lattice_lengths_A": [6.328, 6.328, 6.328], "face": "(110)", "cells_in_the_ending": 1, "outer_planes_before_relaxing": "ScPdSb, ScPdSb at 2.2 Å", "on_the_relaxed_bare_face": "each element's outermost atom lies at a depth of 0.0 Å for Sb, 0.3 Å for Sc and 0.3 Å for Pd", "hse06_gap_eV": 0.4, "r2scan_rvv10_gap_without_spin_orbit_coupling_eV": 0.33, "spin_orbit_coupling_included": true, "bare_ionisation_energy_eV": 3.99, "bare_electron_affinity_eV": 3.59}, "film": {"formula": "CdZnTe2", "space_group": "P-4m2", "lattice_lengths_A": [4.431, 4.431, 6.381], "face": "(100)", "cells_in_the_ending": 1, "outer_planes_before_relaxing": "ZnTe, CdTe at 2.2 Å", "on_the_relaxed_bare_face": "each element's outermost atom lies at a depth of 0.0 Å for Te, 0.8 Å for Zn and 2.3 Å for Cd", "note": "The lattice lengths are the unstrained crystal's, and the bare levels the strained film's.", "hse06_gap_eV": 1.53, "r2scan_rvv10_gap_without_spin_orbit_coupling_eV": 1.36, "spin_orbit_coupling_included": true, "bare_ionisation_energy_eV": 5.43, "bare_electron_affinity_eV": 3.9}, "fit": "1 cell of CdZnTe₂(100) on 1 of ScPdSb(110), with [010] along [1-10], in 28.3 Å² and 50 atoms; the film is strained by +1.0% and −0.8% in the plane and +0.2% along its normal", "values": {"valence_offset_eV": -1.46, "conduction_offset_eV": -0.33, "work_of_separation_J_per_m2": 1.51, "shortest_distance_across_A": 2.61, "interface_dipole_eV": -0.03, "alignment": "staggered (type II), with the lower conduction edge in CdZnTe₂ and the higher valence edge in ScPdSb"}, "standard_errors": {"work_of_separation_J_per_m2": 0.02, "valence_offset_eV": 0.2, "conduction_offset_eV": 0.2, "interface_dipole_eV": 0.21, "shortest_distance_across_A": 0.08}, "definitions": {"valence_offset_eV": "The film's valence edge less the substrate's.", "conduction_offset_eV": "The film's conduction edge less the substrate's.", "work_of_separation_J_per_m2": "The energy to part the interface into two relaxed slabs, with the film still strained.", "shortest_distance_across_A": "The shortest distance between an atom of the substrate and one of the film.", "interface_dipole_eV": "How far joining raises the film's levels against the substrate's, from where a common vacuum level puts them.", "standard_errors": "Rough allowances for tied endings, a field in a slab, charge in r²SCAN's bands or a semimetal's gap on the k-mesh. They aren't statistical, and leave out the method's own error."}, "search": ["the learned potential PET-MAD, with D3's dispersion, relaxed 32 placings of 2 pairs of endings, and has a work of separation of 1.59 J/m² for this one", "ScPdSb ends, before relaxing and in one cell of its face, in ScPdSb, ScPdSb at 2.2 Å", "CdZnTe₂ ends, before relaxing and in one cell of its face, in ZnTe, CdTe at 2.2 Å", "CdZnTe₂'s indices are on its ordered cell's axes, and its (100) is the (110) face of its parent zincblende"], "other_endings": ["in the same DFT with CdZnTe₂ ending in CdTe, ZnTe at 2.2 Å, which ranks 0.04 J/m² behind: valence offset −1.48 eV, conduction offset −0.35 eV, dipole −0.16 eV and work of separation 1.47 J/m², with a bare ionisation energy of 5.31 eV for CdZnTe₂ and Cd–Sb nearest across (its joined cell's furthest atom, of Cd, moved 0.15 Å; less sure, for charge in r²SCAN's own bands)", "another pair of endings ties with the first, in this ranking or in the potential's alone, so its values could have come first"], "bonding": "shortest distance across 2.61 Å (Zn–Sb, the film's atom first); contacts within 1.17 times their covalent radii and 0.7 Å of both atoms' shortest: Zn–Sb 3.5 per nm² at 2.61 Å, Te–Pd 3.5 per nm² at 2.79 Å, Zn–Sc 3.5 per nm² at 2.92 Å, Te–Sc 7.1 per nm² at 3.13 Å", "structure": {"cell_A": [[4.475, 0.0, 0.0], [0.0, 6.328, 0.0], [0.0, 0.0, 56.0]], "symbols": "Sc Pd Sb Sc Pd Sb Sc Pd Sb Sc Pd Sb Sc Pd Sb Sc Pd Sb Sc Pd Sb Sc Pd Sb Sc Pd Sb Sc Pd Sb Cd Te Zn Te Cd Te Zn Te Cd Te Zn Te Cd Te Zn Te Cd Te Zn Te", "substrate_atoms": 30, "positions_from_the_learned_potential_A": [[2.24, 3.11, 7.01], [0.01, 1.5, 6.99], [2.25, 6.23, 6.72], [0.0, 6.32, 9.08], [2.24, 4.74, 9.14], [0.0, 3.17, 9.11], [2.24, 3.16, 11.35], [0.0, 1.58, 11.35], [2.24, 0.0, 11.35], [0.0, 0.0, 13.59], [2.24, 4.75, 13.59], [0.0, 3.16, 13.59], [2.24, 3.16, 15.82], [0.0, 1.58, 15.82], [2.24, 0.0, 15.82], [0.0, 0.0, 18.06], [2.24, 4.75, 18.06], [0.0, 3.16, 18.06], [2.24, 3.16, 20.3], [0.0, 1.58, 20.3], [2.24, 0.0, 20.3], [0.0, 6.32, 22.52], [2.23, 4.74, 22.52], [4.47, 3.17, 22.52], [2.24, 3.16, 24.77], [0.0, 1.58, 24.74], [2.24, 0.0, 24.73], [0.0, 0.01, 26.94], [2.24, 4.74, 26.93], [0.0, 3.19, 26.96], [2.25, 4.33, 48.57], [0.01, 2.9, 49.28], [0.02, 1.67, 46.97], [2.25, 0.2, 46.91], [2.26, 4.79, 44.7], [0.02, 3.08, 44.7], [0.02, 1.63, 42.48], [2.26, 0.18, 42.48], [2.26, 4.79, 40.26], [0.02, 3.08, 40.26], [0.02, 1.63, 38.04], [2.26, 0.18, 38.04], [2.26, 4.79, 35.82], [0.02, 3.08, 35.82], [0.02, 1.6, 33.66], [2.25, 0.18, 33.58], [2.25, 4.8, 31.37], [0.01, 3.1, 31.44], [0.01, 1.84, 29.19], [2.24, 0.14, 29.1]], "relaxed_positions_A": [[2.24, 3.11, 7.01], [0.01, 1.5, 6.99], [2.25, 6.23, 6.72], [0.0, 6.32, 9.08], [2.24, 4.74, 9.14], [0.0, 3.17, 9.11], [2.24, 3.16, 11.35], [0.0, 1.58, 11.35], [2.24, 0.0, 11.35], [0.0, 0.0, 13.59], [2.24, 4.75, 13.59], [0.0, 3.16, 13.59], [2.24, 3.16, 15.82], [0.0, 1.58, 15.82], [2.24, 0.0, 15.82], [0.0, 0.0, 18.06], [2.24, 4.75, 18.06], [0.0, 3.16, 18.06], [2.24, 3.16, 20.3], [0.0, 1.58, 20.3], [2.24, 0.0, 20.3], [0.0, 6.33, 22.52], [2.24, 4.75, 22.53], [4.48, 3.17, 22.53], [2.24, 3.17, 24.79], [0.0, 1.58, 24.76], [2.24, 0.02, 24.73], [0.0, 0.01, 26.95], [2.24, 4.78, 26.9], [0.0, 3.2, 26.99], [2.24, 4.31, 48.62], [0.01, 2.88, 49.33], [0.01, 1.65, 47.03], [2.25, 0.19, 46.97], [2.25, 4.77, 44.76], [0.01, 3.07, 44.76], [0.02, 1.61, 42.54], [2.25, 0.17, 42.54], [2.25, 4.77, 40.32], [0.01, 3.07, 40.32], [0.02, 1.61, 38.1], [2.25, 0.17, 38.1], [2.25, 4.77, 35.87], [0.01, 3.07, 35.88], [0.01, 1.58, 33.69], [2.25, 0.15, 33.64], [2.25, 4.78, 31.38], [0.01, 3.09, 31.5], [0.01, 1.85, 29.22], [2.24, 0.12, 29.14]], "largest_force_eV_per_A": 0.019}, "notes_on_the_results": {"warnings": ["In r²SCAN's narrower gaps the two crystals' bands overlap, so charge that passes between them may make the offsets too small."]}, "run_times": ["structure search with the learned potential PET-MAD and D3 (50 atoms): 115 s on 16 vCPUs (Intel Xeon).", "r²SCAN+rVV10 potentials and edges of a bulk crystal in our DFT code, 2 runs (3 to 4 atoms): 5 to 10 s each on 16 vCPUs (AMD EPYC, Intel Xeon).", "HSE06 band edges of a bulk crystal in our DFT code, 2 runs (3 to 4 atoms): 8 to 9 s each on 16 vCPUs (AMD EPYC).", "r²SCAN+rVV10 relaxation of a slab in our DFT code, 5 runs (20 to 50 atoms): 24 to 197 s each on 16 vCPUs (AMD EPYC, Intel Xeon).", "r²SCAN+rVV10 single point of a slab in our DFT code, 5 runs (20 to 50 atoms): 23 to 101 s each on 16 vCPUs (AMD EPYC, Intel Xeon)."]}